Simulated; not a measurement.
{"formula": "Ra2ThTiO6", "space_group": "Fm-3m", "property": "orbital make-up of the electronic states", "method": {"name": "r²SCAN, with Löwdin's projections of the states", "program": "our DFT code", "known_error": "In our tests on 61 crystals, our DFT code and VASP agreed within 0.05 eV on a centre and 1 point on a share nine times in ten, but another choice of orbitals often changes a share by 10 to 60% of itself, and typically moves a centre by 0.1 eV, or by 0.3 for an early metal's d and 0.7 for a metal's p."}, "notes": ["Our DFT code projects the states on free atoms' orbitals, made orthogonal by Löwdin's method, and our own script averages over energy, so counts and shares are approximate.", "A shell's centre is the mean energy of the middle 80% of its filled states, over all its element's atoms, and its marks are the means around their 10% and 90% points. Its count includes its share of the bonds, so a formally empty shell has one too.", "What a shell has below the lowest energy that is counted, as in the 2s bands of N, O and F, is left out, so its count can be short.", "Energies are from the valence-band top, and states are counted down to −12 eV. A shell may have gaps between its marks, so its centre is a mean and needn't be a level. Weight in a distant band can pull a mark far out, and the centre too.", "The shares of the highest filled and the lowest empty state are means over any states that are degenerate with them. Those within 0.3 eV can differ, since a flatter band nearby can outweigh that state.", "In reality the 5f states of Th are much changed by spin–orbit coupling and by correlation, which are left out, so their figures are only a rough guide.", "The rest of the states lies in shells that aren't named, such as most elements' outer s, or in no orbital, as between the atoms. Most metals' empty p shells aren't projected on, so their neighbours' counts and shares take in part of that weight.", "The empty d shell of Ra is projected on for the shares, and not for the counts.", "The d shells of Ra and Th are wide enough to take in part of the neighbours' states, so their weight in the filled states can be too high.", "The f shell of Th is empty in the free atom, so its count is mixed in from other states, and its weight in the filled states depends much on the projection.", "These states are calculated without spin–orbit coupling, which would split Th 5f and Th 6d.", "The remaining notes are on the crystal's structure and ground state.", "Nearly all the compounds of Ra from which the hull is built are copies of like elements' compounds, so a missing competing phase is likelier than usual.", "In a wide-gap oxide of Ti, V, Nb, Ta, Mo or W, the gap in r²SCAN is typically 0 to 15% below the measured edge of absorption, by our tests.", "With spin–orbit coupling a gap in r²SCAN is usually too narrow, so it needn't be nearer the real one than the gap without."], "structure": {"cell": {"a": 8.601}, "sites": [["Ra", "8c", 0.25, 0.25, 0.25], ["Th", "4a", 0, 0, 0], ["Ti", "4b", 0.5, 0.5, 0.5], ["O", "24e", 0.268, 0, 0]], "relaxed_in": "r²SCAN", "starting_structure": "a guess, made by putting other elements into another crystal's structure, with its cell estimated from like compounds, by learned potentials and a fit to DFT's volumes"}, "values": {"filled_shells": {"Th 6d": {"electrons_per_atom": 1.6, "centre_eV": -2.55, "lower_mark_eV": -6.7, "upper_mark_eV": -1.2}, "Th 5f": {"electrons_per_atom": 0.8, "centre_eV": -1.43, "lower_mark_eV": -3.0, "upper_mark_eV": -0.6}, "Ti 3d": {"electrons_per_atom": 1.9, "centre_eV": -2.62, "lower_mark_eV": -3.4, "upper_mark_eV": -1.7}, "O 2p": {"electrons_per_atom": 5.0, "centre_eV": -1.64, "lower_mark_eV": -3.2, "upper_mark_eV": -0.3}}, "shares_within_0.3_eV_of_the_valence_band_top_percent": {"O 2p": 92, "Ra 6d": 1, "Th 5f": 1, "the rest": 6}, "shares_within_0.3_eV_of_the_conduction_band_bottom_percent": {"Ti 3d": 75, "Th 6d": 13, "O 2p": 5, "Ra 6d": 4, "Th 5f": 1, "the rest": 2}, "shares_of_the_highest_filled_state_percent": {"O 2p": 92, "Th 5f": 1, "the rest": 6}, "shares_of_the_lowest_empty_state_percent": {"Ti 3d": 79, "Th 6d": 15, "Ra 6d": 3, "O 2p": 1, "the rest": 1}}, "ground_state": {"method": "r²SCAN", "program": "our DFT code", "energy_above_hull_meV_per_atom": 67, "magnetic_order": "none"}, "run_times": {"this_property": ["Our DFT code, r²SCAN single point with density of states, 2 runs (10 atoms, 5×5×5 k-mesh, 11×11×11 k-mesh for the density of states): 5 s each on 16 vCPUs (AMD EPYC).", "Of these, the runs added for the analysis of the shells (methods run: r²SCAN) used 80 vCPU-seconds.", "Of these, the runs added for the analysis of the band edges (methods run: r²SCAN) used 80 vCPU-seconds.", "A calculation may also rest on runs that weren't added for it."]}}